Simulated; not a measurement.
{"material": "Pm-3m SrHg(100) on P6₃mc ZnS(10-10) [4H polytype]", "family": "metals on semiconductors and insulators", "design": {"substrate": "ZnS P6_3mc", "film": "SrHg", "fit": 1}, "method": "One abrupt interface between two stoichiometric slabs in vacuum, at 0 K, with the film strained to the substrate. Indices are on the axes of each space group's standard setting. Each crystal was relaxed beforehand in r²SCAN+rVV10 in VASP. The learned potential PET-MAD ranked its faces and endings, and with D3 chose the arrangement, and but for magnetic metals and some other magnets set the film's thinning and inner displacements and each slab's far face, which DFT holds as they are. r²SCAN+rVV10 in our DFT code (PAW, 480 eV, dipole correction) relaxed up to 6 Å on each side of the interface, and the same atoms of each slab alone, for up to three pairs of endings. The values are those of the pair with the highest work of separation less the cost of its two cuts, which is the potential's less what the bare slabs gain in DFT. Band edges are those of the unstrained bulk crystals in HSE06, plus any spin–orbit shift from r²SCAN in VASP, lined up by the atoms' potentials in each slab's middle, and followed to the interface along any field there.", "check_against_measurements": {"summary": "The barriers were compared with published measurements on 249 pairs, whatever face was measured and with a pair's two barriers related by its measured gap, and were 0.45 eV off for electrons and 0.53 for holes (root mean square), with the largest misses on wide gaps. Their differences between two substrates under one metal beat predicting none, though for electrons only narrowly without the gaps of over 5 eV, but those between two metals on one substrate didn't: they were 0.44 eV off against 0.38, though 70% of those measured at 0.2 eV or more had the right sign. The works were compared with those of 62 pairs, mostly from liquid drops on ceramics or glass and then raised by 28% (the median by which the solid metals' calculated surface energies exceed their liquids' measured surface tensions), and were 0.76 J/m² too high on average, most of all on nitrides, SiC and diamond, and their differences were worse than predicting none (1.04 against 0.54 J/m²). The dipole is unchecked. Where two metals' barriers were calculated to differ by 0.65 eV or more, the measured difference was typically a third of that, so a ranking of metals is the calculation's, and may not hold in real contacts. The 25 electron barriers that were calculated at 0.6 eV or less, with 1.5 eV or more for holes, were 0.5 eV too low on average. About a fifth of the library was added after this comparison: most of its magnets, ordered alloys and semimetals, every crystal of over 24 atoms, and those with Pr, Nd or a noble gas. Eleven electron barriers with those metals, seven of them Cr's, were then 0.77 eV off, or 0.43 without Cr on BN, which was 2.2 eV too low. Three more were stopped unfinished.", "properties": {"electron barrier": {"bar": "missed, with an error in a change of substrate of 0.63 eV, against a bar of 0.40 and 1.31 for predicting no change", "least_change_taken_as_resolved": "0.65 eV"}, "hole barrier": {"bar": "missed, with an error in a change of substrate of 0.80 eV, against a bar of 0.40 and 1.71 for predicting no change", "least_change_taken_as_resolved": "0.8 eV"}}, "failed": {"a barrier's change between two metals on one substrate": "an error of 0.44 eV, against a bar of 0.40 and 0.38 for predicting no change", "work of separation": "an error in a change of 1.04 J/m², against a bar of 0.45 and 0.54 for predicting no change"}}, "known_limit": "Against measurements of liquid metals on crystals with a gap, this method's works of separation did worse than predicting no change. They are those of ideal, clean faces, and can be many times the measured ones, above all on diamond, SiC and nitrides.", "warnings": ["Nothing tests how far the two crystals would react in time, or whether this interface could be grown. Other faces, endings or oxygen contents can give very different values."], "caution": "Some of these results are doubtful; see the notes after them.", "substrate": {"formula": "ZnS", "space_group": "P6_3mc", "lattice_lengths_A": [3.796, 3.796, 12.425], "face": "(10-10)", "cells_in_the_ending": 1, "outer_planes_before_relaxing": "ZnS, Zn₂S₂ at 1.1 Å, ZnS at 2.2 Å", "on_the_relaxed_bare_face": "each element's outermost atom lies at a depth of 0.0 Å for S and 0.7 Å for Zn", "hse06_gap_eV": 3.44, "r2scan_rvv10_gap_without_spin_orbit_coupling_eV": 2.73, "spin_orbit_coupling_included": true, "bare_ionisation_energy_eV": 6.83, "bare_electron_affinity_eV": 3.39}, "film": {"formula": "SrHg", "space_group": "Pm-3m", "lattice_lengths_A": [3.949, 3.949, 3.949], "face": "(100)", "cells_in_the_ending": 1, "outer_planes_before_relaxing": "Sr, Hg at 2.0 Å", "on_the_relaxed_bare_face": "each element's outermost atom lies at a depth of 0.0 Å for Sr and 1.8 Å for Hg", "note": "The lattice lengths are the unstrained crystal's, and the bare levels the strained film's.", "bare_work_function_eV": 2.98}, "fit": "3 cells of SrHg(100) on 1 of ZnS(10-10), with [010] along [1-210], in 47.2 Å² and 66 atoms; the film is strained by +4.9% and −3.9% in the plane and −0.2% along its normal", "values": {"electron_barrier_eV": 1.23, "hole_barrier_eV": 2.21, "work_of_separation_J_per_m2": 1.36, "shortest_distance_across_A": 2.88, "interface_dipole_eV": -1.64}, "standard_errors": {}, "definitions": {"electron_barrier_eV": "The substrate's conduction edge less the Fermi level.", "hole_barrier_eV": "The Fermi level less the substrate's valence edge.", "work_of_separation_J_per_m2": "The energy to part the interface into two relaxed slabs, with the film still strained.", "shortest_distance_across_A": "The shortest distance between an atom of the substrate and one of the film.", "interface_dipole_eV": "How far joining raises the film's levels against the substrate's, from where a common vacuum level puts them."}, "search": ["the learned potential PET-MAD, with D3's dispersion, relaxed 32 placings of 2 pairs of endings, and has a work of separation of 1.45 J/m² for this one", "ZnS ends, before relaxing and in one cell of its face, in ZnS, Zn₂S₂ at 1.1 Å, ZnS at 2.2 Å", "SrHg ends, before relaxing and in one cell of its face, in Sr, Hg at 2.0 Å", "this ZnS is the 4H polytype, with four planes of anions to a repeat"], "other_endings": ["in the same DFT with SrHg ending in Hg, Sr at 2.0 Å, which ranks 0.49 J/m² behind: electron barrier 1.59 eV, hole barrier 1.85 eV, dipole −1.10 eV and work of separation 0.88 J/m², with a bare work function of 3.88 eV for SrHg and Hg–S nearest across (its joined cell's furthest atom, of Hg, moved 0.74 Å)"], "bonding": "shortest distance across 2.88 Å (Sr–S, the film's atom first); contacts within 1.17 times their covalent radii and 0.7 Å of both atoms' shortest: Sr–S 10.6 per nm² at 2.88–3.07 Å, Sr–Zn 19.1 per nm² at 3.09–3.42 Å", "structure": {"cell_A": [[3.796, 0.0, 0.0], [0.0, 12.425, 0.0], [0.0, 0.0, 44.8]], "symbols": "Zn S Zn Zn S S Zn S Zn S Zn Zn S S Zn S Zn S Zn Zn S S Zn S Zn S Zn Zn S S Zn S Zn S Zn Zn S S Zn S Zn S Zn Zn S S Zn S Hg Sr Hg Sr Hg Sr Hg Sr Hg Sr Hg Sr Hg Sr Hg Sr Hg Sr", "substrate_atoms": 48, "positions_from_the_learned_potential_A": [[3.8, 2.66, 7.96], [3.79, 0.62, 7.28], [1.89, 12.23, 8.34], [1.89, 6.01, 9.09], [1.9, 9.95, 8.41], [1.9, 3.84, 8.51], [3.79, 9.54, 9.56], [3.79, 7.03, 9.66], [1.9, 2.98, 10.79], [1.9, 0.69, 10.66], [3.79, 12.41, 11.81], [0.0, 6.2, 11.87], [3.8, 10.08, 11.83], [3.8, 3.87, 11.8], [1.9, 9.32, 12.91], [1.9, 6.99, 12.91], [0.0, 3.11, 14.01], [0.0, 0.78, 14.01], [1.9, 12.42, 15.11], [1.9, 6.21, 15.11], [1.9, 10.1, 15.11], [1.9, 3.89, 15.11], [3.8, 9.32, 16.2], [3.8, 6.99, 16.2], [1.9, 3.11, 17.3], [1.9, 0.78, 17.3], [0.0, 12.42, 18.39], [0.0, 6.21, 18.39], [0.0, 10.1, 18.39], [0.0, 3.89, 18.39], [1.9, 9.32, 19.49], [1.9, 6.99, 19.49], [0.0, 3.11, 20.58], [0.0, 0.78, 20.58], [1.9, 12.4, 21.67], [1.9, 6.24, 21.65], [1.9, 10.08, 21.74], [1.9, 3.91, 21.68], [3.79, 9.39, 22.92], [3.79, 7.03, 22.7], [1.89, 2.99, 23.77], [1.9, 0.71, 23.88], [3.79, 0.33, 25.3], [0.0, 6.0, 24.71], [3.79, 10.06, 25.19], [3.79, 3.71, 25.04], [1.89, 9.12, 26.32], [1.9, 6.75, 25.86], [1.89, 4.8, 37.52], [3.78, 6.88, 35.67], [1.89, 4.81, 33.74], [3.79, 6.92, 31.78], [1.9, 4.79, 29.89], [3.8, 6.86, 28.01], [1.89, 0.66, 37.52], [3.78, 2.74, 35.67], [1.89, 0.67, 33.74], [3.79, 2.75, 31.7], [1.89, 0.64, 29.99], [1.88, 2.51, 27.11], [1.89, 8.95, 37.52], [3.78, 11.02, 35.67], [1.89, 8.95, 33.74], [3.79, 10.97, 31.81], [1.89, 9.05, 29.61], [3.78, 11.18, 27.95]], "relaxed_positions_A": [[3.8, 2.66, 7.96], [3.79, 0.62, 7.28], [1.89, 12.23, 8.34], [1.89, 6.01, 9.09], [1.9, 9.95, 8.41], [1.9, 3.84, 8.51], [3.79, 9.54, 9.56], [3.79, 7.03, 9.66], [1.9, 2.98, 10.79], [1.9, 0.69, 10.66], [3.79, 12.41, 11.81], [0.0, 6.2, 11.87], [3.8, 10.08, 11.83], [3.8, 3.87, 11.8], [1.9, 9.32, 12.91], [1.9, 6.99, 12.91], [0.0, 3.11, 14.01], [0.0, 0.78, 14.01], [1.9, 12.42, 15.11], [1.9, 6.21, 15.11], [1.9, 10.1, 15.11], [1.9, 3.89, 15.11], [3.8, 9.32, 16.2], [3.8, 6.99, 16.2], [1.9, 3.11, 17.3], [1.9, 0.78, 17.3], [0.0, 12.42, 18.39], [0.0, 6.21, 18.39], [0.0, 10.1, 18.39], [0.0, 3.89, 18.39], [1.9, 9.32, 19.49], [1.9, 6.99, 19.49], [0.0, 3.11, 20.58], [0.0, 0.78, 20.58], [1.9, 12.42, 21.7], [1.9, 6.23, 21.66], [1.9, 10.09, 21.73], [1.9, 3.91, 21.67], [3.8, 9.4, 22.91], [3.8, 7.03, 22.69], [1.9, 3.0, 23.78], [1.9, 0.71, 23.9], [3.79, 0.31, 25.33], [-0.0, 6.01, 24.71], [3.79, 10.07, 25.16], [3.79, 3.73, 25.04], [1.9, 9.12, 26.31], [1.9, 6.76, 25.84], [1.89, 4.8, 37.41], [3.79, 6.88, 35.56], [1.89, 4.81, 33.63], [3.79, 6.88, 31.74], [1.89, 4.78, 29.85], [3.79, 6.89, 28.01], [1.89, 0.66, 37.41], [3.79, 2.73, 35.56], [1.89, 0.67, 33.63], [3.79, 2.76, 31.62], [1.89, 0.61, 30.01], [1.9, 2.48, 27.11], [1.89, 8.94, 37.41], [3.79, 11.02, 35.56], [1.89, 8.95, 33.63], [3.79, 10.97, 31.76], [1.89, 9.02, 29.7], [3.79, 11.13, 27.97]], "largest_force_eV_per_A": 0.012}, "notes_on_the_results": {"warnings": ["The joined cell has rearranged, moving an atom of Sr in SrHg by 2.0 Å, and another search could end elsewhere."]}, "run_times": ["structure search with the learned potential PET-MAD and D3 (66 atoms): 130 s on 16 vCPUs (AMD EPYC).", "r²SCAN+rVV10 potentials and edges of a bulk crystal in our DFT code (8 atoms): 7 s on 16 vCPUs (AMD EPYC).", "HSE06 band edges of a bulk crystal in our DFT code (8 atoms): 20 s on 16 vCPUs (Intel Xeon).", "r²SCAN+rVV10 relaxation of a slab in our DFT code, 2 runs (48 to 66 atoms): 33 to 127 s each on 16 vCPUs (AMD EPYC, Intel Xeon).", "r²SCAN+rVV10 single point of a slab in our DFT code, 2 runs (48 to 66 atoms): 110 to 236 s each on 16 vCPUs (Intel Xeon).", "r²SCAN+rVV10 relaxation of a slab in our DFT code, 3 runs (18 to 66 atoms): 35 to 636 s each on 16 vCPUs (AMD EPYC, Intel Xeon).", "r²SCAN+rVV10 single point of a slab in our DFT code, 3 runs (18 to 66 atoms): 65 to 805 s each on 16 vCPUs (Intel Xeon)."]}